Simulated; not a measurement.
{"title": "Diffusion of Ga through hexagonal VN, as an interstitial", "series": ["Ga in conducting nitrides, between the sites", "Guests in hexagonal VN, between the sites"], "method": "Plane-wave PAW DFT in our DFT code, in a neutral periodic cell of the ideal crystal, of fixed size, at 0 K, with no zero-point energy or spin–orbit coupling. The learned potential PET-OMat-S 1.0 proposed starting structures, and gives none of the values. r²SCAN relaxed them with quicker settings: a 2×2×2 k-mesh, a smearing of 0.2 eV, coarser grids, larger cores for a host's late metals, and plane waves that fade out around 390 eV. r²SCAN's energies are single points at those structures, on a 6×6×6 mesh (interpolated from a coarser one) with that cutoff at 510 eV and a search for lower electronic and magnetic states, and are extrapolated from a smearing of 0.1 eV to none. PBEsol, RPBE and optB86b-vdW gave single points on the coarse mesh, with spin only where r²SCAN has moments and with those structures stretched to each one's own lattice, and take r²SCAN's correction for the mesh.", "search": "The potential found 10 forms and tried 57 paths between them. r²SCAN then made 17 relaxations, screened the saddles that could matter by single points, and made 4 climbing-image elastic bands, from bent starts. No saddle's vibrations were calculated. The search lets the guest push out a host atom that stays near, but adds no other defect to the ideal crystal. This is diffusion through the perfect lattice, while in a real film grain boundaries are often much faster.", "definitions": "The migration barrier is the highest saddle of the lowest path found on which the guest can travel without end, over the defect's lowest form. The highest saddle over the guest's own element is the solution energy plus the barrier. The guest comes from orthorhombic (α) Ga. A relaxation volume is by how much the defect would swell the crystal at a fixed shape (which the bulk modulus also assumes), and directions are on the conventional cell's three axes.", "known_errors": "Interstitials' barriers in compounds haven't been checked against measurements. In tests, a final mesh 1.6 times as dense moved 9 barriers by 0.01 eV on average (0.4% of their size, and 0.03 eV at most), and 21 vacancies' formation energies by 0.03 eV on average (1.4% of their size, and 0.13 eV at most). Cells of twice the size moved 14 barriers by 0.09 eV on average (3.0% of their size, and 0.39 eV at most), and 12 vacancies' formation energies by 0.07 eV on average (2.3% of their size, and 0.29 eV at most). VASP in our DFT code's place moved 7 barriers by 0.01 eV on average (0.3% of their size, and 0.02 eV at most), and 4 vacancies' formation energies by 0.01 eV on average (0.3% of their size, and 0.02 eV at most). The search can miss a lower path or form. Of 53 routes that a test searched again, twice as hard and with other potentials, 4 ended with a saddle or a resting form over 0.1 eV lower, and 2 with one that much higher, by up to 23% of the barrier. ", "host": {"name": "hexagonal VN", "structure": "WC type", "space_group": "P-6m2 (187)", "r²SCAN lattice constants, Å": [2.728, 2.728, 2.633], "r²SCAN bulk modulus, GPa": 359, "supercell": "128 sites, at least 10.53 Å from their images", "formation energy, eV per atom": {"r²SCAN": -1.35, "PBEsol": -1.38, "RPBE": -0.97, "optB86b-vdW": -1.37}, "r²SCAN mean Bader charges, e": {"V": 1.49, "N": -1.49}, "r²SCAN chemical potentials, in eV from the pure elements'": {"V-rich": {"V": 0.0, "N": -2.71}, "N-rich": {"V": -2.71, "N": 0.0}}}, "values": {"migration barrier, eV": {"r²SCAN": 1.82, "PBEsol": 1.88, "RPBE": 1.61, "optB86b-vdW": 1.75}, "solution energy, eV": {"r²SCAN": 10.75, "PBEsol": 10.74, "RPBE": 10.44, "optB86b-vdW": 10.63}, "highest saddle over the guest's own element, eV": {"r²SCAN": 12.57, "PBEsol": 12.62, "RPBE": 12.05, "optB86b-vdW": 12.37}, "directions": "That barrier is for travel in all three dimensions.", "agreement": "r²SCAN, PBEsol, RPBE and optB86b-vdW put the migration barrier from 1.61 to 1.88 eV, a spread of 15% of r²SCAN's value."}, "rates": {"about": "Each is log₁₀ of a rate in s⁻¹, as ν exp(−E/kT) with that functional's energy. ν is 5.9 THz, the frequency in a sine-shaped well of the limiting hop's r²SCAN height, length and mass. That leaves out the entropy and the number of equivalent hops, which can add two or more decades, and an error of 0.1 eV is 0.75 decades at 400 °C.", "one interstitial's passages over the highest saddle": {"100 °C": {"r²SCAN": -11.8, "PBEsol": -12.6, "RPBE": -8.9, "optB86b-vdW": -10.8}, "400 °C": {"r²SCAN": -0.8, "PBEsol": -1.3, "RPBE": 0.7, "optB86b-vdW": -0.3}, "800 °C": {"r²SCAN": 4.2, "PBEsol": 3.9, "RPBE": 5.2, "optB86b-vdW": 4.6}}}, "the lowest form, in r²SCAN": {"form": "The guest lies off the sites, 1.57 Å from the nearest.", "guest's nearest atoms' distances, Å": {"N": [1.79, 1.79, 1.79], "V": [2.23, 2.23, 2.23, 2.23, 2.23, 2.23]}, "guest's Bader charge, e": 0.57, "guest's Bader volume, Å³": 8.2, "guest's moment, μB": 0.0, "relaxation volume, Å³": 18.0, "atoms around the guest (x y z from it, Å)": "N -1.55 0.89 0.00; N 1.55 0.90 0.00; N 0.00 -1.79 0.00; V -1.50 -0.87 -1.41; V -1.50 -0.87 1.41; V 0.00 1.73 1.41; V 0.00 1.73 -1.41; V 1.50 -0.86 -1.41; V 1.50 -0.86 1.41; N -1.38 0.80 -2.65; N -1.38 0.80 2.65; N 0.00 -1.60 -2.65; N 1.39 0.80 -2.65; N 1.39 0.80 2.65; N 0.00 -1.60 2.65; N 0.00 3.19 0.00; N -2.76 -1.59 0.00; N 2.76 -1.59 0.00; V -2.77 1.60 -1.34; V -2.77 1.60 1.34; V 0.00 -3.20 -1.34; V 2.77 1.60 -1.34"}, "the highest saddle, in r²SCAN": {"on a hop in which": "the guest moves 1.63 Å and an atom of V moves 1.16 Å", "guest's nearest atoms' distances, Å": {"N": [1.76, 1.9, 2.23], "V": [2.1, 2.12, 2.23]}, "guest's Bader charge, e": 0.97, "guest's Bader volume, Å³": 7.9, "guest's moment, μB": 0.0, "relaxation volume, Å³": 20.5, "atoms around the guest (x y z from it, Å)": "N 0.96 1.09 0.98; N -0.54 -1.62 0.82; V 1.16 -1.56 -0.81; V -0.63 1.94 -0.60; V -2.02 -0.74 -0.58; N -1.89 0.89 0.79; N 0.86 0.95 -1.91; V 0.92 -0.73 2.14; N -0.53 -1.53 -1.91; V -0.50 1.71 2.14; N -1.90 0.90 -1.88; V 2.24 1.67 -0.54; N 2.28 -1.56 0.80; V -1.86 -0.73 2.10; V -0.55 -3.18 -0.52; V 0.87 -0.68 -3.19; N -0.50 3.29 0.81"}, "path": {"about": "Energies here are r²SCAN's with the quicker settings, over form A, which is the lowest with the final ones. These hops can be repeated without end, and each round advances the guest by 2.63 Å along [0 0 1] on average.", "forms": {"A": {"energy, eV": 0.0, "form": "The guest lies off the sites, 1.57 Å from the nearest."}, "B": {"energy, eV": 1.52, "form": "The guest lies off the sites, 0.86 Å from the nearest. Empty or shared site: V (0.9 Å from the guest). An atom of V (2.1 Å from the guest) lies off the sites, 1.77 Å from an atom of N."}, "C": {"energy, eV": 1.47, "form": "The guest lies off the sites, 0.82 Å from the nearest. Empty or shared site: V (0.8 Å from the guest). An atom of V (2.1 Å from the guest) lies off the sites, 1.94 Å from an atom of N."}}, "hops": [{"from": "A", "to": "B", "in which": "the guest moves 1.63 Å and an atom of V moves 1.16 Å", "top, eV": 1.82}, {"from": "B", "to": "C", "in which": "an atom of V moves 0.39 Å", "top, eV": 1.59}, {"from": "C", "to": "B", "in which": "an atom of V moves 0.39 Å", "top, eV": 1.59}, {"from": "B", "to": "A", "in which": "the guest moves 1.63 Å and an atom of V moves 1.16 Å", "top, eV": 1.82}]}, "run_times": ["r²SCAN relaxation of the perfect supercell, in our DFT code (128 atoms): 50 s on 16 vCPUs (AMD EPYC).", "r²SCAN single points at the full cutoff, on the fine mesh with a search for lower electronic states, and on the coarse mesh, in our DFT code (128 atoms): 379 s on 32 vCPUs (AMD EPYC).", "single points in PBEsol, RPBE, optB86b-vdW, in our DFT code (128 atoms): 97 s on 8 vCPUs (AMD EPYC).", "relaxations of a reference crystal or molecule in each functional, in our DFT code, 8 runs (1 to 8 atoms): 8 to 79 s each on 8 vCPUs (AMD EPYC).", "a search for forms and paths with the learned potential PET-OMat-S 1.0, which only proposes structures (129 atoms): 1,253 s on 8 vCPUs (AMD EPYC).", "a stretch of the search for the lowest path, which is many r²SCAN relaxations and elastic bands, in our DFT code (129 atoms): 225 s on one H100.", "r²SCAN single points at the full cutoff, on the fine mesh with a search for lower electronic states, and on the coarse mesh, in our DFT code, 3 runs (129 atoms): 36 to 71 s each on one H100.", "single points in PBEsol, RPBE, optB86b-vdW, in our DFT code (129 atoms): 38 s on one H100."]}